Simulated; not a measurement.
{"property": "ideal shear strength", "host": "ZrS2", "host_structure": "1T", "load": "shear on (0 0 0 1) along [2 -1 -1 0]", "series": ["Ideal strengths of 1T-ZrS2", "The ideal strength of 1T crystals in shear on (0 0 0 1) along [2 -1 -1 0]"], "definition": "The crystal's (0 0 0 1) planes, whose normal is z, are sheared evenly towards [2 -1 -1 0], which is x, with its atoms and the other five stresses relaxed. The ideal strength is the first peak of the true stress against the engineering strain, along a path that keeps the cell's periodicity and the symmetry that the load leaves. It is an upper bound for a crystal with no defects, and real ones usually fail far below it.", "method": "r²SCAN+rVV10, rev-vdW-DF2 and optB88-vdW each relaxed the crystal and followed its own path, in VASP 6.6.1 (a patched build), in a cell of 3 atoms with 1,944 k-points and Gaussian smearing of 0.1 eV. All values are from plane waves to 600 eV and the PAW datasets Zr_sv_GW and S_h. Stresses were corrected for the basis's Pulay stress. An optimiser of ours relaxed whatever the load's symmetry leaves free, until what was left should change the stress by about 1% or 0.02 GPa, though a point, even the peak, can be some 6% high where the crystal is about to give way. The highest point was then nudged, within that symmetry, and relaxed again more tightly. A fall of under 2% or 0.03 GPa isn't counted as a peak. The peak is the highest calculated point, so its strain can be off by half a step, and its stress can be about 2% low. The runs had no spin. r²SCAN+rVV10's path was tested near its highest stress, and further back if it was unstable there. The test took the phonons by finite displacements (Phonopy), at the 12 wavevectors of a supercell of 36 atoms with 21 k-points, and long waves in every direction from the elastic constants under that stress. It misses instabilities at other wavevectors, and any that has healed by that strain. Wavevectors are in the conventional cell's reciprocal vectors. Gaps are those on the k-mesh. There is no spin–orbit coupling, zero-point motion or temperature.", "known_errors": "On the cases calculated so far, the main method missed its check against published measurements, most of them taken from abstracts or at second hand: a crystal's lowest limit in shear differed from the stress at an indenter's first pop-in by 38% (1.9 GPa) at the median of 22 crystals, and was the higher in 12, and the order was right in 83% of the pairs whose measurements differ by over 30%. In a sample of cases, a finer k-mesh with less smearing moved most peaks by under 1%, but several metals' by up to 7%. Where a curve pauses, the mesh can also decide whether that pause counts as the first peak, and so change the value severalfold. Single points in a second code, our DFT code, on the same structures gave most peak stresses within 2%, and all over 1 GPa within 6%. ", "strain_at_the_peak_percent": {"r2SCAN+rVV10": 8.7, "rev-vdW-DF2": 8.8, "optB88-vdW": 8.8}, "how_the_path_ends": {"r2SCAN+rVV10, rev-vdW-DF2 and optB88-vdW": "The stress passes through a smooth peak."}, "earlier_instability": "In r²SCAN+rVV10 no tested phonon or long wave is clearly unstable at a strain of 7.0%, where the stress is 97% of its highest.", "peak_stress_over_modulus_under_this_load_r2SCAN+rVV10": 0.051, "unstrained_crystal": {"space_group": "P-3m1 (164)", "conventional_cell_to_which_the_indices_refer": {"r2SCAN+rVV10": {"a_ang": 3.676, "c_ang": 5.857, "gamma": 120.0}, "rev-vdW-DF2": {"a_ang": 3.656, "c_ang": 5.821, "gamma": 120.0}, "optB88-vdW": {"a_ang": 3.678, "c_ang": 5.863, "gamma": 120.0}}, "modulus_under_this_load_from_the_elastic_constants_r2SCAN+rVV10_GPa": 10.0, "the_same_from_a_parabola_through_the_path's_first_three_points_r2SCAN+rVV10_GPa": 10.1, "structure_r2SCAN+rVV10": {"cell_ang": [[3.676, 0.0, 0.0], [-1.838, 3.183, 0.0], [0.0, 0.0, 5.857]], "atoms_ang": ["Zr 0.000 0.000 0.000", "S 0.000 2.122 1.442", "S 1.838 1.061 4.415"]}}, "path_r2SCAN+rVV10": {"columns": ["strain_percent", "stress_GPa", "energy_meV_per_atom", "volume_change_percent", "strain_along_z_percent", "the_Zr–S_bond_that_stretches_most_ang", "space_between_layers_ang", "gap_eV"], "rows": ["0.0 | 0.0 | 0.0 | 0.0 | 0.0 | 2.566 | 2.973 | 1.17", "1.4 | 0.14 | 0.1 | 0.0 | 0.0 | 2.566 | 2.975 | 1.16", "3.5 | 0.31 | 0.8 | 0.3 | 0.2 | 2.566 | 2.989 | 1.14", "5.2 | 0.43 | 1.8 | 0.5 | 0.5 | 2.566 | 3.004 | 1.14", "6.1 | 0.46 | 2.3 | 0.7 | 0.7 | 2.566 | 3.014 | 1.14", "7.0 | 0.49 | 2.9 | 0.9 | 0.9 | 2.566 | 3.025 | 1.13", "8.7 | 0.51 | 4.1 | 1.3 | 1.3 | 2.566 | 3.049 | 1.11", "9.6 | 0.5 | 4.8 | 1.5 | 1.4 | 2.566 | 3.058 | 1.1", "10.5 | 0.49 | 5.4 | 1.7 | 1.6 | 2.566 | 3.072 | 1.09", "14.0 | 0.35 | 7.5 | 2.3 | 2.2 | 2.565 | 3.107 | 1.06"]}, "tests_of_stability_r2SCAN+rVV10": {"columns": ["strain_percent", "lowest_phonon", "stiffness_of_the_softest_long_wave_GPa"], "rows": ["7.0 | 1.69 THz at q = (0.333, -0.167, 0.333) | 1.9"]}, "path_rev-vdW-DF2_strain_percent_and_stress_GPa": "0.0 0.0; 1.4 0.14; 3.5 0.33; 7.0 0.54; 8.8 0.56; 10.5 0.55; 14.0 0.45", "path_optB88-vdW_strain_percent_and_stress_GPa": "0.0 0.0; 1.4 0.13; 3.5 0.3; 7.0 0.48; 8.8 0.51; 10.5 0.5; 14.0 0.4", "at_the_highest_stress_r2SCAN+rVV10": {"space_group": "P-1 (2)", "stresses_xx_yy_zz_yz_xz_xy_GPa_tension_positive": [0.01, -0.01, 0.01, 0.01, 0.0], "bonds_in_the_cell_with_their_lengths_unstrained_and_here_ang": ["4 Zr–S: 2.57 to 2.57", "2 Zr–S: 2.57 to 2.56"], "structure": {"cell_ang": [[3.675, 0.0, 0.0], [-1.827, 3.185, 0.0], [-0.145, 5.931]], "atoms_ang": ["Zr 0.000 0.000 0.000", "S 0.012 2.123 1.441", "S 2.346 0.917 4.490"]}}, "run_times": ["r²SCAN+rVV10 relaxation of the crystal, in VASP (3 atoms): 359 s on 16 vCPUs (AMD EPYC).", "r²SCAN+rVV10 relaxations along the path, in VASP, 3 runs (3 atoms): 635 to 1,277 s each on 16 vCPUs (AMD EPYC).", "r²SCAN+rVV10 phonons and stiffness of the unstrained crystal, in VASP (24 atoms): 1,166 s on 32 vCPUs (AMD EPYC).", "r²SCAN+rVV10 phonons and stiffness of the strained crystal, in VASP (36 atoms): 5,035 s on 32 vCPUs (AMD EPYC).", "rev-vdW-DF2 relaxation of the crystal, in VASP (3 atoms): 169 s on 16 vCPUs (AMD EPYC).", "rev-vdW-DF2 relaxations along the path, in VASP (3 atoms): 1,047 s on 16 vCPUs (AMD EPYC).", "optB88-vdW relaxation of the crystal, in VASP (3 atoms): 114 s on 16 vCPUs (AMD EPYC).", "optB88-vdW relaxations along the path, in VASP (3 atoms): 971 s on 16 vCPUs (AMD EPYC)."]}